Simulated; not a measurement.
{"series": "Thermal ALD from Cu(hfac)(cod) and Al(CH3)3", "what_changes": "the film or its face", "about": "These values are gathered from the members' own records, and the series may have further members that aren't given here. A pair of members is compared in the methods that have both. The methods disagree on it if two put it in opposite orders, each by more than any stated margin, and it's otherwise too close to tell if one is within that margin. Signs are counted likewise. A percentage is null where the mean size is within the margin. Agreement between methods doesn't show that they're right.", "quantities": [{"quantity": "the lowest temperature at which one dose of the precursor by itself leaves a C atom a nm² in broken ligands, in K", "methods_and_checks": ["Our own mean-field simulations of thermal ALD on one face of the film, every 25 °C from 50 to 650 °C, with rate constants from plane-wave DFT: rev-vdW-DF2's structures and vibrations, and each functional's single points. Doses are 10 Pa of the precursor for 2 s and 100 Pa of each co-reactant for 10 s. optB88-vdW is close kin to rev-vdW-DF2, and RPBE has no dispersion, which can give a molecule a false barrier to landing. The model has only the film's own surface and buries free carbon only where a quantity says so, so it can miss the decomposition that ends a real window. It assumes that by-products never return, so that an uphill cycle can run, that a dose of Si or B limits itself, and that just one layer of a compound film can react in a cycle, and mixes freely. It also assumes that H and a co-reactant's own species don't crowd the precursor's, though in DFT's layers they do. Many windows rest on that, so a note gives rev-vdW-DF2's value with shared crowding where it differs. Each cycle has its own list of steps, whose choice can change a carbon-bearing precursor's growth hundreds of times, and decide whether there is any. A full layer can jam, since a step's products need their whole size in it, which can give a false lack of growth. Growth can be very sensitive to those sizes: making one residue 7% smaller cut one cycle's a hundredfold, and giving fragments that differ only in H their own sizes, in place of one, moved some onsets by over 200 K, in several functionals alike. Growth counts as the film's where it's near its composition, the precursor doesn't go on depositing with its residues, and no one foreign solid stays favoured, with over one atom a nm² of its foreign elements on the face, through all the doses (in unlimited growth, the precursor's) of the last cycle, or of most of the last ones where they swing. One usually is after some dose, so a real film may be impure. Growth doesn't count as self-limited where a longer dose of the precursor, or of a co-reactant with Al or Zn, was found to raise the deposit steeply, to several layers. All four functionals put every checked deposition from a halide, a carbonyl or RuO4 too far uphill, by about half of its enthalpy's mean size, so a lack of growth, or etching, may be false even where they agree. This model missed our pass mark against published processes (70% of each outcome right, and temperatures within 50 K, better than guessing their median and 75% in order). So did an earlier version, whose cases guided its changes. It ran at its own doses, on flat faces, and is fitted to no case, but wasn't built blind to any. Growth counted, self-limited or not, at any temperature that the paper tried, unless one foreign solid stayed favoured. The figures are rev-vdW-DF2's. Its new cases are too few for a pass. Of 6 processes that grew the metal, it grew it in 3, but all of those are just old cases with one more dose. In 6 that grew an oxide or a nitride, it grew no metal, but nothing else either. For 7 precursors, its temperatures of decomposition were a mean 219 K from the published ones (42% of the absolute temperature; +162 K with its sign), or 120 K (23%; +40 K) if their carbon can become graphite, against 85 K for guessing their median. Many of the published ones are only upper bounds, and one is disputed. On the old cases, which are no test of the changes, it grew the metal in 19 of the 24 that did (RPBE in 4, and rev-vdW-DF2 in 2 if every adsorbate crowds every other), and wrongly in 3 of the 11 that didn't. It was off by 78 K (16%; +58 K) in 18 lowest reported temperatures of growth, against 47 K for guessing, and by 267 K (50%; +255 K) in 8 of decomposition, or 126 K (24%; +37 K) with graphite, against 86 K. Temperatures outside 50 to 650 °C count as those ends, and without graphite 9 of the 15 precursors didn't decompose below 650 °C. Most of the processes that grew the metal burn the ligands of Ru, Rh or Ir, and none confirms the model's growth from a chloride, or of a silicide or an aluminide. The model also missed our pass mark on published processes for Co, Cu, Ni, Pt, W and four nitrides, with no silicide or aluminide among them. They were listed beforehand, but the model was then changed after runs on closely related cycles, and a few weren't calculated. In rev-vdW-DF2 it grew the metal in 13 of 15 that did (7 if every adsorbate crowds every other, and 4 in RPBE), though two of those were only a Cu precursor's own decomposition. The count stayed at 13 until more of nitrogen's steps were added, which made it 14, but that came after these results had been seen, so the gain is no test. It grew the metal in just 2 of 12 more that had been set aside as poorer tests. It grew a conducting nitride in 2 of 10 that did, and only from 450 °C. Of 28 that gave an oxide, another nitride or nothing, it wrongly grew the conductor in 11 (4 with that crowding), and nothing in 14. With O₂ or O₃ as the only co-reactant, all 12 processes of Co, Cu, Ni and W really gave oxides, but it gave the metal in 7. It was off by a mean 122 K (23% of the absolute temperature; +89 K with its sign) in 11 lowest reported temperatures of growth, most of all on the nitrides, against 79 K for guessing their median. In 11 temperatures of decomposition, many only bounds and none on Cu or Ni, it was off by 264 K (51%; +264 K), or 135 K (26%; +84 K) with graphite, against 66 K. Those figures count as 650 °C the 2 that didn't grow below that, and the 7 that didn't decompose (1 with graphite)."], "members": [{"member": "Cu(111)", "note": "None up to 923 K in RPBE. As the precursor lands, a ligand already lets go of much of its hold on the metal, so its binding includes that, and its first barriers aren't those of the whole molecule. Whether a search finds such a form is partly chance, and can make similar precursors' binding differ by over 2 eV. The precursor's carbon has no sink in the model's main runs, so any that stays shuts the face, and limits the growth by assumption. A lack of deposition by the precursor alone, or a window's upper end, is therefore no sign that it's stable. In the other limit, if its carbon can also become graphite with no barrier, which may be too easy, the precursor alone first goes on depositing at 50 °C in rev-vdW-DF2. Only bare C atoms and chains become graphite, so any other fragments can jam the face, and delay that by over 100 K.", "rev-vdW-DF2": 373.0, "r²SCAN+rVV10": 348.0, "optB88-vdW": 398.0}, {"member": "η₂-CuAl(001)", "note": "Perhaps lower in rev-vdW-DF2, r²SCAN+rVV10, optB88-vdW and RPBE. As the precursor lands, a ligand already lets go of much of its hold on the metal, so its binding includes that, and its first barriers aren't those of the whole molecule. Whether a search finds such a form is partly chance, and can make similar precursors' binding differ by over 2 eV. The precursor's carbon has no sink in the model's main runs, so any that stays shuts the face, and limits the growth by assumption. A lack of deposition by the precursor alone, or a window's upper end, is therefore no sign that it's stable. In the other limit, if its carbon can also become graphite with no barrier, which may be too easy, the precursor alone still stops up to 650 °C in rev-vdW-DF2. Other residues, or fragments that don't reach bare C, can still shut the face, so that is no sign of stability either. Near or below the simulated amounts of F*, DFT's layers rebuild the face or react, so their saturation is unsure, and a real face may go on reacting.", "rev-vdW-DF2": 323.0, "r²SCAN+rVV10": 323.0, "optB88-vdW": 323.0, "RPBE": 323.0}, {"member": "θ-CuAl₂(001)", "note": "Perhaps lower in rev-vdW-DF2, r²SCAN+rVV10, optB88-vdW and RPBE. As the precursor lands, a ligand already lets go of much of its hold on the metal, so its binding includes that, and its first barriers aren't those of the whole molecule. Whether a search finds such a form is partly chance, and can make similar precursors' binding differ by over 2 eV. The precursor's carbon has no sink in the model's main runs, so any that stays shuts the face, and limits the growth by assumption. A lack of deposition by the precursor alone, or a window's upper end, is therefore no sign that it's stable. In the other limit, if its carbon can also become graphite with no barrier, which may be too easy, the precursor alone still stops up to 650 °C in rev-vdW-DF2. Other residues, or fragments that don't reach bare C, can still shut the face, so that is no sign of stability either. Near or below the simulated amounts of F*, DFT's layers rebuild the face or react, so their saturation is unsure, and a real face may go on reacting.", "rev-vdW-DF2": 323.0, "r²SCAN+rVV10": 323.0, "optB88-vdW": 323.0, "RPBE": 323.0}, {"member": "θ-CuAl₂(101)", "note": "Perhaps lower in rev-vdW-DF2, r²SCAN+rVV10, optB88-vdW and RPBE. As the precursor lands, a ligand already lets go of much of its hold on the metal, so its binding includes that, and its first barriers aren't those of the whole molecule. Whether a search finds such a form is partly chance, and can make similar precursors' binding differ by over 2 eV. The precursor's carbon has no sink in the model's main runs, so any that stays shuts the face, and limits the growth by assumption. A lack of deposition by the precursor alone, or a window's upper end, is therefore no sign that it's stable. In the other limit, if its carbon can also become graphite with no barrier, which may be too easy, the precursor alone still stops up to 650 °C in rev-vdW-DF2. Other residues, or fragments that don't reach bare C, can still shut the face, so that is no sign of stability either. Near or below the simulated amounts of F*, DFT's layers rebuild the face or react, so their saturation is unsure, and a real face may go on reacting.", "rev-vdW-DF2": 323.0, "r²SCAN+rVV10": 323.0, "optB88-vdW": 323.0, "RPBE": 323.0}], "agreement": {"margin": 25.0, "all methods but RPBE": {"on_each_member's_sign": {"agree": 4, "disagree": 0}, "on_each_pair's_order": {"agree": 0, "disagree": 0, "too_close_to_tell": 6}}, "all methods": {"on_each_member's_sign": {"agree": 4, "disagree": 0}, "on_each_pair's_order": {"agree": 0, "disagree": 0, "too_close_to_tell": 6}}, "r²SCAN+rVV10 against rev-vdW-DF2": {"on_each_member's_sign": {"agree": 4, "disagree": 0}, "on_each_pair's_order": {"agree": 0, "disagree": 0, "too_close_to_tell": 6}, "mean_difference": -6.25, "mean_absolute_difference_as_percent_of_the_mean_size": 1.9, "mean_absolute_difference_in_changes_between_members_as_percent_of_their_mean_size": null}, "optB88-vdW against rev-vdW-DF2": {"on_each_member's_sign": {"agree": 4, "disagree": 0}, "on_each_pair's_order": {"agree": 3, "disagree": 0, "too_close_to_tell": 3}, "mean_difference": 6.25, "mean_absolute_difference_as_percent_of_the_mean_size": 1.9, "mean_absolute_difference_in_changes_between_members_as_percent_of_their_mean_size": null}, "RPBE against rev-vdW-DF2": {"on_each_member's_sign": {"agree": 3, "disagree": 0}, "on_each_pair's_order": {"agree": 0, "disagree": 0, "too_close_to_tell": 3}, "mean_difference": 0.0, "mean_absolute_difference_as_percent_of_the_mean_size": 0.0, "mean_absolute_difference_in_changes_between_members_as_percent_of_their_mean_size": null}}}, {"quantity": "the width of the film's window of self-limited growth up to 400 °C, in K (25 for each temperature in it)", "methods_and_checks": ["Our own mean-field simulations of thermal ALD on one face of the film, every 25 °C from 50 to 650 °C, with rate constants from plane-wave DFT: rev-vdW-DF2's structures and vibrations, and each functional's single points. Doses are 10 Pa of the precursor for 2 s and 100 Pa of each co-reactant for 10 s. optB88-vdW is close kin to rev-vdW-DF2, and RPBE has no dispersion, which can give a molecule a false barrier to landing. The model has only the film's own surface and buries free carbon only where a quantity says so, so it can miss the decomposition that ends a real window. It assumes that by-products never return, so that an uphill cycle can run, that a dose of Si or B limits itself, and that just one layer of a compound film can react in a cycle, and mixes freely. It also assumes that H and a co-reactant's own species don't crowd the precursor's, though in DFT's layers they do. Many windows rest on that, so a note gives rev-vdW-DF2's value with shared crowding where it differs. Each cycle has its own list of steps, whose choice can change a carbon-bearing precursor's growth hundreds of times, and decide whether there is any. A full layer can jam, since a step's products need their whole size in it, which can give a false lack of growth. Growth can be very sensitive to those sizes: making one residue 7% smaller cut one cycle's a hundredfold, and giving fragments that differ only in H their own sizes, in place of one, moved some onsets by over 200 K, in several functionals alike. Growth counts as the film's where it's near its composition, the precursor doesn't go on depositing with its residues, and no one foreign solid stays favoured, with over one atom a nm² of its foreign elements on the face, through all the doses (in unlimited growth, the precursor's) of the last cycle, or of most of the last ones where they swing. One usually is after some dose, so a real film may be impure. Growth doesn't count as self-limited where a longer dose of the precursor, or of a co-reactant with Al or Zn, was found to raise the deposit steeply, to several layers. All four functionals put every checked deposition from a halide, a carbonyl or RuO4 too far uphill, by about half of its enthalpy's mean size, so a lack of growth, or etching, may be false even where they agree. This model missed our pass mark against published processes (70% of each outcome right, and temperatures within 50 K, better than guessing their median and 75% in order). So did an earlier version, whose cases guided its changes. It ran at its own doses, on flat faces, and is fitted to no case, but wasn't built blind to any. Growth counted, self-limited or not, at any temperature that the paper tried, unless one foreign solid stayed favoured. The figures are rev-vdW-DF2's. Its new cases are too few for a pass. Of 6 processes that grew the metal, it grew it in 3, but all of those are just old cases with one more dose. In 6 that grew an oxide or a nitride, it grew no metal, but nothing else either. For 7 precursors, its temperatures of decomposition were a mean 219 K from the published ones (42% of the absolute temperature; +162 K with its sign), or 120 K (23%; +40 K) if their carbon can become graphite, against 85 K for guessing their median. Many of the published ones are only upper bounds, and one is disputed. On the old cases, which are no test of the changes, it grew the metal in 19 of the 24 that did (RPBE in 4, and rev-vdW-DF2 in 2 if every adsorbate crowds every other), and wrongly in 3 of the 11 that didn't. It was off by 78 K (16%; +58 K) in 18 lowest reported temperatures of growth, against 47 K for guessing, and by 267 K (50%; +255 K) in 8 of decomposition, or 126 K (24%; +37 K) with graphite, against 86 K. Temperatures outside 50 to 650 °C count as those ends, and without graphite 9 of the 15 precursors didn't decompose below 650 °C. Most of the processes that grew the metal burn the ligands of Ru, Rh or Ir, and none confirms the model's growth from a chloride, or of a silicide or an aluminide. The model also missed our pass mark on published processes for Co, Cu, Ni, Pt, W and four nitrides, with no silicide or aluminide among them. They were listed beforehand, but the model was then changed after runs on closely related cycles, and a few weren't calculated. In rev-vdW-DF2 it grew the metal in 13 of 15 that did (7 if every adsorbate crowds every other, and 4 in RPBE), though two of those were only a Cu precursor's own decomposition. The count stayed at 13 until more of nitrogen's steps were added, which made it 14, but that came after these results had been seen, so the gain is no test. It grew the metal in just 2 of 12 more that had been set aside as poorer tests. It grew a conducting nitride in 2 of 10 that did, and only from 450 °C. Of 28 that gave an oxide, another nitride or nothing, it wrongly grew the conductor in 11 (4 with that crowding), and nothing in 14. With O₂ or O₃ as the only co-reactant, all 12 processes of Co, Cu, Ni and W really gave oxides, but it gave the metal in 7. It was off by a mean 122 K (23% of the absolute temperature; +89 K with its sign) in 11 lowest reported temperatures of growth, most of all on the nitrides, against 79 K for guessing their median. In 11 temperatures of decomposition, many only bounds and none on Cu or Ni, it was off by 264 K (51%; +264 K), or 135 K (26%; +84 K) with graphite, against 66 K. Those figures count as 650 °C the 2 that didn't grow below that, and the 7 that didn't decompose (1 with graphite)."], "members": [{"member": "Cu(111)", "note": "As the precursor lands, a ligand already lets go of much of its hold on the metal, so its binding includes that, and its first barriers aren't those of the whole molecule. Whether a search finds such a form is partly chance, and can make similar precursors' binding differ by over 2 eV. The precursor's carbon has no sink in the model's main runs, so any that stays shuts the face, and limits the growth by assumption. A lack of deposition by the precursor alone, or a window's upper end, is therefore no sign that it's stable. In the other limit, if its carbon can also become graphite with no barrier, which may be too easy, the precursor alone first goes on depositing at 50 °C in rev-vdW-DF2. Only bare C atoms and chains become graphite, so any other fragments can jam the face, and delay that by over 100 K. Growth counts as self-limited at 200 to 350 °C in rev-vdW-DF2; 200 and 250 °C in r²SCAN+rVV10; 200 to 375 °C in optB88-vdW, though it's unlimited at a lower temperature. Only thresholds tell the two apart, so it may still rise in step with the dose. At 375 °C in rev-vdW-DF2 the cycles don't settle, but swing, and their mean is given. Such swings need the model's uniform layer, and may not be real.", "rev-vdW-DF2": 0.0, "r²SCAN+rVV10": 0.0, "optB88-vdW": 0.0, "RPBE": 0.0}, {"member": "η₂-CuAl(001)", "note": "As the precursor lands, a ligand already lets go of much of its hold on the metal, so its binding includes that, and its first barriers aren't those of the whole molecule. Whether a search finds such a form is partly chance, and can make similar precursors' binding differ by over 2 eV. The precursor's carbon has no sink in the model's main runs, so any that stays shuts the face, and limits the growth by assumption. A lack of deposition by the precursor alone, or a window's upper end, is therefore no sign that it's stable. In the other limit, if its carbon can also become graphite with no barrier, which may be too easy, the precursor alone still stops up to 650 °C in rev-vdW-DF2. Other residues, or fragments that don't reach bare C, can still shut the face, so that is no sign of stability either. Near or below the simulated amounts of F*, DFT's layers rebuild the face or react, so their saturation is unsure, and a real face may go on reacting.", "rev-vdW-DF2": 0.0, "r²SCAN+rVV10": 0.0, "optB88-vdW": 0.0, "RPBE": 0.0}, {"member": "θ-CuAl₂(001)", "note": "As the precursor lands, a ligand already lets go of much of its hold on the metal, so its binding includes that, and its first barriers aren't those of the whole molecule. Whether a search finds such a form is partly chance, and can make similar precursors' binding differ by over 2 eV. The precursor's carbon has no sink in the model's main runs, so any that stays shuts the face, and limits the growth by assumption. A lack of deposition by the precursor alone, or a window's upper end, is therefore no sign that it's stable. In the other limit, if its carbon can also become graphite with no barrier, which may be too easy, the precursor alone still stops up to 650 °C in rev-vdW-DF2. Other residues, or fragments that don't reach bare C, can still shut the face, so that is no sign of stability either. Near or below the simulated amounts of F*, DFT's layers rebuild the face or react, so their saturation is unsure, and a real face may go on reacting.", "rev-vdW-DF2": 0.0, "r²SCAN+rVV10": 0.0, "optB88-vdW": 0.0, "RPBE": 0.0}, {"member": "θ-CuAl₂(101)", "note": "As the precursor lands, a ligand already lets go of much of its hold on the metal, so its binding includes that, and its first barriers aren't those of the whole molecule. Whether a search finds such a form is partly chance, and can make similar precursors' binding differ by over 2 eV. The precursor's carbon has no sink in the model's main runs, so any that stays shuts the face, and limits the growth by assumption. A lack of deposition by the precursor alone, or a window's upper end, is therefore no sign that it's stable. In the other limit, if its carbon can also become graphite with no barrier, which may be too easy, the precursor alone still stops up to 650 °C in rev-vdW-DF2. Other residues, or fragments that don't reach bare C, can still shut the face, so that is no sign of stability either. Near or below the simulated amounts of F*, DFT's layers rebuild the face or react, so their saturation is unsure, and a real face may go on reacting.", "rev-vdW-DF2": 0.0, "r²SCAN+rVV10": 0.0, "optB88-vdW": 0.0, "RPBE": 0.0}], "agreement": {"margin": 25.0, "all methods but RPBE": {"on_each_member's_sign": {"agree": 0, "disagree": 0, "too_close_to_tell": 4}, "on_each_pair's_order": {"agree": 0, "disagree": 0, "too_close_to_tell": 6}}, "all methods": {"on_each_member's_sign": {"agree": 0, "disagree": 0, "too_close_to_tell": 4}, "on_each_pair's_order": {"agree": 0, "disagree": 0, "too_close_to_tell": 6}}, "r²SCAN+rVV10 against rev-vdW-DF2": {"on_each_member's_sign": {"agree": 0, "disagree": 0, "too_close_to_tell": 4}, "on_each_pair's_order": {"agree": 0, "disagree": 0, "too_close_to_tell": 6}, "mean_difference": 0.0, "mean_absolute_difference_as_percent_of_the_mean_size": null, "mean_absolute_difference_in_changes_between_members_as_percent_of_their_mean_size": null}, "optB88-vdW against rev-vdW-DF2": {"on_each_member's_sign": {"agree": 0, "disagree": 0, "too_close_to_tell": 4}, "on_each_pair's_order": {"agree": 0, "disagree": 0, "too_close_to_tell": 6}, "mean_difference": 0.0, "mean_absolute_difference_as_percent_of_the_mean_size": null, "mean_absolute_difference_in_changes_between_members_as_percent_of_their_mean_size": null}, "RPBE against rev-vdW-DF2": {"on_each_member's_sign": {"agree": 0, "disagree": 0, "too_close_to_tell": 4}, "on_each_pair's_order": {"agree": 0, "disagree": 0, "too_close_to_tell": 6}, "mean_difference": 0.0, "mean_absolute_difference_as_percent_of_the_mean_size": null, "mean_absolute_difference_in_changes_between_members_as_percent_of_their_mean_size": null}}}]}